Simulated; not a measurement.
{"series": "Thermal ALD from MoF6 and SiH3N(CH3)2", "what_changes": "the film or its face", "about": "These values are gathered from the members' own records, and the series may have further members that aren't given here. A pair of members is compared in the methods that have both. The methods disagree on it if two put it in opposite orders, each by more than any stated margin, and it's otherwise too close to tell if one is within that margin. Signs are counted likewise. A percentage is null where the mean size is within the margin. Agreement between methods doesn't show that they're right.", "quantities": [{"quantity": "the lowest temperature at which the film grows, limited or not, in K", "methods_and_checks": ["Our own mean-field simulations of thermal ALD on one face of the film, every 25 °C from 50 to 650 °C, with rate constants from plane-wave DFT: rev-vdW-DF2's structures and vibrations, and each functional's single points. Doses are 10 Pa of the precursor for 2 s and 100 Pa of each co-reactant for 10 s. optB88-vdW is close kin to rev-vdW-DF2, and RPBE has no dispersion, which can give a molecule a false barrier to landing. The model has only the film's own surface and buries free carbon only where a quantity says so, so it can miss the decomposition that ends a real window. It assumes that by-products never return, so that an uphill cycle can run, that a dose of Si or B limits itself, and that just one layer of a compound film can react in a cycle, and mixes freely. It also assumes that H and a co-reactant's own species don't crowd the precursor's, though in DFT's layers they do. Many windows rest on that, so a note gives rev-vdW-DF2's value with shared crowding where it differs. Each cycle has its own list of steps, whose choice can change a carbon-bearing precursor's growth hundreds of times, and decide whether there is any. A full layer can jam, since a step's products need their whole size in it, which can give a false lack of growth. Growth can be very sensitive to those sizes: making one residue 7% smaller cut one cycle's a hundredfold, and giving fragments that differ only in H their own sizes, in place of one, moved some onsets by over 200 K, in several functionals alike. Growth counts as the film's where it's near its composition, the precursor doesn't go on depositing with its residues, and no one foreign solid stays favoured, with over one atom a nm² of its foreign elements on the face, through all the doses (in unlimited growth, the precursor's) of the last cycle, or of most of the last ones where they swing. One usually is after some dose, so a real film may be impure. Growth doesn't count as self-limited where a longer dose of the precursor, or of a co-reactant with Al or Zn, was found to raise the deposit steeply, to several layers. All four functionals put every checked deposition from a halide, a carbonyl or RuO4 too far uphill, by about half of its enthalpy's mean size, so a lack of growth, or etching, may be false even where they agree. This model missed our pass mark against published processes (70% of each outcome right, and temperatures within 50 K, better than guessing their median and 75% in order). So did an earlier version, whose cases guided its changes. It ran at its own doses, on flat faces, and is fitted to no case, but wasn't built blind to any. Growth counted, self-limited or not, at any temperature that the paper tried, unless one foreign solid stayed favoured. The figures are rev-vdW-DF2's. Its new cases are too few for a pass. Of 6 processes that grew the metal, it grew it in 3, but all of those are just old cases with one more dose. In 6 that grew an oxide or a nitride, it grew no metal, but nothing else either. For 7 precursors, its temperatures of decomposition were a mean 219 K from the published ones (42% of the absolute temperature; +162 K with its sign), or 120 K (23%; +40 K) if their carbon can become graphite, against 85 K for guessing their median. Many of the published ones are only upper bounds, and one is disputed. On the old cases, which are no test of the changes, it grew the metal in 19 of the 24 that did (RPBE in 4, and rev-vdW-DF2 in 2 if every adsorbate crowds every other), and wrongly in 3 of the 11 that didn't. It was off by 78 K (16%; +58 K) in 18 lowest reported temperatures of growth, against 47 K for guessing, and by 267 K (50%; +255 K) in 8 of decomposition, or 126 K (24%; +37 K) with graphite, against 86 K. Temperatures outside 50 to 650 °C count as those ends, and without graphite 9 of the 15 precursors didn't decompose below 650 °C. Most of the processes that grew the metal burn the ligands of Ru, Rh or Ir, and none confirms the model's growth from a chloride, or of a silicide or an aluminide. The model also missed our pass mark on published processes for Co, Cu, Ni, Pt, W and four nitrides, with no silicide or aluminide among them. They were listed beforehand, but the model was then changed after runs on closely related cycles, and a few weren't calculated. In rev-vdW-DF2 it grew the metal in 13 of 15 that did (7 if every adsorbate crowds every other, and 4 in RPBE), though two of those were only a Cu precursor's own decomposition. The count stayed at 13 until more of nitrogen's steps were added, which made it 14, but that came after these results had been seen, so the gain is no test. It grew the metal in just 2 of 12 more that had been set aside as poorer tests. It grew a conducting nitride in 2 of 10 that did, and only from 450 °C. Of 28 that gave an oxide, another nitride or nothing, it wrongly grew the conductor in 11 (4 with that crowding), and nothing in 14. With O₂ or O₃ as the only co-reactant, all 12 processes of Co, Cu, Ni and W really gave oxides, but it gave the metal in 7. It was off by a mean 122 K (23% of the absolute temperature; +89 K with its sign) in 11 lowest reported temperatures of growth, most of all on the nitrides, against 79 K for guessing their median. In 11 temperatures of decomposition, many only bounds and none on Cu or Ni, it was off by 264 K (51%; +264 K), or 135 K (26%; +84 K) with graphite, against 66 K. Those figures count as 650 °C the 2 that didn't grow below that, and the 7 that didn't decompose (1 with graphite)."], "members": [{"member": "Mo₃Si(110)", "note": "None up to 923 K in rev-vdW-DF2, r²SCAN+rVV10, optB88-vdW and RPBE. In rev-vdW-DF2 at 225 to 400 °C a dose converts or removes nearly all of the main solid in the one layer within reach, so with a deeper reach it might go on. Near or below the simulated amounts of F*, DFT's layers rebuild the face or react, so their saturation is unsure, and a real face may go on reacting."}, {"member": "Mo₅Si₃(110)", "note": "None up to 923 K in rev-vdW-DF2, r²SCAN+rVV10, optB88-vdW and RPBE. In rev-vdW-DF2 at 350 to 400 °C a dose converts or removes nearly all of the main solid in the one layer within reach, so with a deeper reach it might go on. Near or below the simulated amounts of F*, DFT's layers rebuild the face or react, so their saturation is unsure, and a real face may go on reacting."}, {"member": "hexagonal MoSi₂(10-11)", "note": "None up to 923 K in optB88-vdW and RPBE. The cycles already deposit from 898 K in optB88-vdW (solid C), and only the favouring of that solid keeps this from counting. How much of it would form wasn't calculated. At 175 °C rev-vdW-DF2 favours solid C after MoF6, by 0.92 eV an atom. The model keeps such atoms on top, for another dose to remove, so a real film may be less pure, or that solid. MoF4 leaves as fast as its vapour pressure in the model allows at 200 °C in r²SCAN+rVV10; 150 °C in optB88-vdW. That rate is an upper bound, and the pressure can be several powers of ten off, so any etching, onset or end of growth there is unsure. In rev-vdW-DF2 at 125 to 175 °C a dose converts or removes nearly all of the main solid in the one layer within reach, so with a deeper reach it might go on. Near or below the simulated amounts of F* and N*, DFT's layers rebuild the face or react, so their saturation is unsure, and a real face may go on reacting."}, {"member": "tetragonal MoSi₂(110)", "note": "None up to 923 K in rev-vdW-DF2, r²SCAN+rVV10, optB88-vdW and RPBE. The cycles already deposit from 473 K in rev-vdW-DF2 (solid C), 573 K in r²SCAN+rVV10 (solid C), 498 K in optB88-vdW (solid C) and 398 K in RPBE (solid C), and only the favouring of that solid keeps this from counting. How much of it would form wasn't calculated. MoF4 or MoF5 leaves as fast as its vapour pressure in the model allows at 100 °C in rev-vdW-DF2; 50 to 75 and 200 to 225 °C in r²SCAN+rVV10; 50 and 150 °C in optB88-vdW. That rate is an upper bound, and the pressure can be several powers of ten off, so any etching, onset or end of growth there is unsure. At 175 °C in RPBE the cycles don't settle, but swing, and their mean is given. Such swings need the model's uniform layer, and may not be real. In rev-vdW-DF2 at 200 to 400 °C a dose converts or removes nearly all of the main solid in the one layer within reach, so with a deeper reach it might go on. Near or below the simulated amounts of F*, DFT's layers rebuild the face or react, so their saturation is unsure, and a real face may go on reacting."}, {"member": "tetragonal MoSi₂(112)", "note": "None up to 923 K in RPBE. With shared crowding, 698 K. At 200 °C in rev-vdW-DF2 the cycles don't settle, but swing, and their mean is given. Such swings need the model's uniform layer, and may not be real. In rev-vdW-DF2 at 200 to 400 °C a dose converts or removes nearly all of the main solid in the one layer within reach, so with a deeper reach it might go on. Near or below the simulated amounts of F* and Si*, DFT's layers rebuild the face or react, so their saturation is unsure, and a real face may go on reacting.", "rev-vdW-DF2": 473.0, "r²SCAN+rVV10": 498.0, "optB88-vdW": 473.0}]}, {"quantity": "the width of the film's window of self-limited growth up to 400 °C, in K (25 for each temperature in it)", "methods_and_checks": ["Our own mean-field simulations of thermal ALD on one face of the film, every 25 °C from 50 to 650 °C, with rate constants from plane-wave DFT: rev-vdW-DF2's structures and vibrations, and each functional's single points. Doses are 10 Pa of the precursor for 2 s and 100 Pa of each co-reactant for 10 s. optB88-vdW is close kin to rev-vdW-DF2, and RPBE has no dispersion, which can give a molecule a false barrier to landing. The model has only the film's own surface and buries free carbon only where a quantity says so, so it can miss the decomposition that ends a real window. It assumes that by-products never return, so that an uphill cycle can run, that a dose of Si or B limits itself, and that just one layer of a compound film can react in a cycle, and mixes freely. It also assumes that H and a co-reactant's own species don't crowd the precursor's, though in DFT's layers they do. Many windows rest on that, so a note gives rev-vdW-DF2's value with shared crowding where it differs. Each cycle has its own list of steps, whose choice can change a carbon-bearing precursor's growth hundreds of times, and decide whether there is any. A full layer can jam, since a step's products need their whole size in it, which can give a false lack of growth. Growth can be very sensitive to those sizes: making one residue 7% smaller cut one cycle's a hundredfold, and giving fragments that differ only in H their own sizes, in place of one, moved some onsets by over 200 K, in several functionals alike. Growth counts as the film's where it's near its composition, the precursor doesn't go on depositing with its residues, and no one foreign solid stays favoured, with over one atom a nm² of its foreign elements on the face, through all the doses (in unlimited growth, the precursor's) of the last cycle, or of most of the last ones where they swing. One usually is after some dose, so a real film may be impure. Growth doesn't count as self-limited where a longer dose of the precursor, or of a co-reactant with Al or Zn, was found to raise the deposit steeply, to several layers. All four functionals put every checked deposition from a halide, a carbonyl or RuO4 too far uphill, by about half of its enthalpy's mean size, so a lack of growth, or etching, may be false even where they agree. This model missed our pass mark against published processes (70% of each outcome right, and temperatures within 50 K, better than guessing their median and 75% in order). So did an earlier version, whose cases guided its changes. It ran at its own doses, on flat faces, and is fitted to no case, but wasn't built blind to any. Growth counted, self-limited or not, at any temperature that the paper tried, unless one foreign solid stayed favoured. The figures are rev-vdW-DF2's. Its new cases are too few for a pass. Of 6 processes that grew the metal, it grew it in 3, but all of those are just old cases with one more dose. In 6 that grew an oxide or a nitride, it grew no metal, but nothing else either. For 7 precursors, its temperatures of decomposition were a mean 219 K from the published ones (42% of the absolute temperature; +162 K with its sign), or 120 K (23%; +40 K) if their carbon can become graphite, against 85 K for guessing their median. Many of the published ones are only upper bounds, and one is disputed. On the old cases, which are no test of the changes, it grew the metal in 19 of the 24 that did (RPBE in 4, and rev-vdW-DF2 in 2 if every adsorbate crowds every other), and wrongly in 3 of the 11 that didn't. It was off by 78 K (16%; +58 K) in 18 lowest reported temperatures of growth, against 47 K for guessing, and by 267 K (50%; +255 K) in 8 of decomposition, or 126 K (24%; +37 K) with graphite, against 86 K. Temperatures outside 50 to 650 °C count as those ends, and without graphite 9 of the 15 precursors didn't decompose below 650 °C. Most of the processes that grew the metal burn the ligands of Ru, Rh or Ir, and none confirms the model's growth from a chloride, or of a silicide or an aluminide. The model also missed our pass mark on published processes for Co, Cu, Ni, Pt, W and four nitrides, with no silicide or aluminide among them. They were listed beforehand, but the model was then changed after runs on closely related cycles, and a few weren't calculated. In rev-vdW-DF2 it grew the metal in 13 of 15 that did (7 if every adsorbate crowds every other, and 4 in RPBE), though two of those were only a Cu precursor's own decomposition. The count stayed at 13 until more of nitrogen's steps were added, which made it 14, but that came after these results had been seen, so the gain is no test. It grew the metal in just 2 of 12 more that had been set aside as poorer tests. It grew a conducting nitride in 2 of 10 that did, and only from 450 °C. Of 28 that gave an oxide, another nitride or nothing, it wrongly grew the conductor in 11 (4 with that crowding), and nothing in 14. With O₂ or O₃ as the only co-reactant, all 12 processes of Co, Cu, Ni and W really gave oxides, but it gave the metal in 7. It was off by a mean 122 K (23% of the absolute temperature; +89 K with its sign) in 11 lowest reported temperatures of growth, most of all on the nitrides, against 79 K for guessing their median. In 11 temperatures of decomposition, many only bounds and none on Cu or Ni, it was off by 264 K (51%; +264 K), or 135 K (26%; +84 K) with graphite, against 66 K. Those figures count as 650 °C the 2 that didn't grow below that, and the 7 that didn't decompose (1 with graphite)."], "members": [{"member": "Mo₃Si(110)", "note": "In rev-vdW-DF2 at 225 to 400 °C a dose converts or removes nearly all of the main solid in the one layer within reach, so with a deeper reach it might go on. Near or below the simulated amounts of F*, DFT's layers rebuild the face or react, so their saturation is unsure, and a real face may go on reacting.", "rev-vdW-DF2": 0.0, "r²SCAN+rVV10": 0.0, "optB88-vdW": 0.0, "RPBE": 0.0}, {"member": "Mo₅Si₃(110)", "note": "In rev-vdW-DF2 at 350 to 400 °C a dose converts or removes nearly all of the main solid in the one layer within reach, so with a deeper reach it might go on. Near or below the simulated amounts of F*, DFT's layers rebuild the face or react, so their saturation is unsure, and a real face may go on reacting.", "rev-vdW-DF2": 0.0, "r²SCAN+rVV10": 0.0, "optB88-vdW": 0.0, "RPBE": 0.0}, {"member": "hexagonal MoSi₂(10-11)", "note": "With shared crowding, 0 K. At 175 °C rev-vdW-DF2 favours solid C after MoF6, by 0.92 eV an atom. The model keeps such atoms on top, for another dose to remove, so a real film may be less pure, or that solid. MoF4 leaves as fast as its vapour pressure in the model allows at 200 °C in r²SCAN+rVV10; 150 °C in optB88-vdW. That rate is an upper bound, and the pressure can be several powers of ten off, so any etching, onset or end of growth there is unsure. In rev-vdW-DF2 at 125 to 175 °C a dose converts or removes nearly all of the main solid in the one layer within reach, so with a deeper reach it might go on. Near or below the simulated amounts of F* and N*, DFT's layers rebuild the face or react, so their saturation is unsure, and a real face may go on reacting.", "optB88-vdW": 0.0, "RPBE": 0.0}, {"member": "tetragonal MoSi₂(110)", "note": "MoF4 or MoF5 leaves as fast as its vapour pressure in the model allows at 100 °C in rev-vdW-DF2; 50 to 75 and 200 to 225 °C in r²SCAN+rVV10; 50 and 150 °C in optB88-vdW. That rate is an upper bound, and the pressure can be several powers of ten off, so any etching, onset or end of growth there is unsure. At 175 °C in RPBE the cycles don't settle, but swing, and their mean is given. Such swings need the model's uniform layer, and may not be real. In rev-vdW-DF2 at 200 to 400 °C a dose converts or removes nearly all of the main solid in the one layer within reach, so with a deeper reach it might go on. Near or below the simulated amounts of F*, DFT's layers rebuild the face or react, so their saturation is unsure, and a real face may go on reacting.", "rev-vdW-DF2": 0.0, "r²SCAN+rVV10": 0.0, "optB88-vdW": 0.0, "RPBE": 0.0}, {"member": "tetragonal MoSi₂(112)", "note": "With shared crowding, 0 K. At 200 °C in rev-vdW-DF2 the cycles don't settle, but swing, and their mean is given. Such swings need the model's uniform layer, and may not be real. In rev-vdW-DF2 at 200 to 400 °C a dose converts or removes nearly all of the main solid in the one layer within reach, so with a deeper reach it might go on. Near or below the simulated amounts of F* and Si*, DFT's layers rebuild the face or react, so their saturation is unsure, and a real face may go on reacting.", "rev-vdW-DF2": 225.0, "r²SCAN+rVV10": 200.0, "optB88-vdW": 125.0, "RPBE": 0.0}]}]}